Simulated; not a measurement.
{"formula": "Fr2AuOH", "space_group": "P2_1/m", "property": "relaxed structure and formation energy", "method": {"name": "r²SCAN+rVV10", "program": "our DFT code", "known_error": "On compounds with a large volume per atom in our tests, it missed measured formation enthalpies by 0.06 eV per atom and volumes by 1.7% on average."}, "notes": ["The values with spin–orbit coupling rest on a further run, with no atom moved. All the others leave it out. In our tests on six compounds, our DFT code and VASP differed by 0.01 eV per atom on average in the coupling's effect on the formation energy.", "The hull is built from a list of measured and predicted phases of these elements, in the same method. Most of those were relaxed by a learned potential and then loosely by DFT, which in a few left the potential's cell as it was.", "The formation energy leaves out zero-point energy, which matters with so much hydrogen.", "A label such as Fr1 counts that element's sites, in the structure's order.", "Our list of phases has no other structure of this formula, so none was compared.", "Nearly all the compounds of Fr from which the hull is built are copies of like elements' compounds, so a missing competing phase is likelier than usual.", "Francium has no stable isotope, so this crystal is radioactive.", "In our tests on compounds of Rh, Ir, Pd, Pt or Au with oxygen or a halogen, the gap in r²SCAN+rVV10 was typically 30 to 50% narrower than HSE06's, which may itself be too wide."], "structure": {"cell": {"a": 7.129, "b": 4.599, "c": 9.649, "beta": 108.63}, "sites": [["Fr", "2e", 0.1988, 0.25, 0.3865], ["Fr", "2e", 0.2271, 0.25, 0.9589], ["Au", "2e", 0.6593, 0.25, 0.301], ["O", "2e", 0.8001, 0.25, 0.8296], ["H", "2e", 0.657, 0.25, 0.7893]], "relaxed_in": "r²SCAN+rVV10", "before_relaxation": {"source": "a guess, made by putting other elements into another crystal's structure, with its cell estimated from like compounds, by learned potentials and a fit to DFT's volumes", "space_group": "P2_1/m", "cell": {"a": 7.425, "b": 4.713, "c": 9.632, "beta": 108.24}, "sites": [["Fr", "2e", 0.1997, 0.25, 0.3845], ["Fr", "2e", 0.2232, 0.25, 0.9629], ["Au", "2e", 0.661, 0.25, 0.2998], ["O", "2e", 0.8153, 0.25, 0.829], ["H", "2e", 0.676, 0.25, 0.7926]]}}, "values": {"formation_energy_eV_per_atom": -0.92, "energy_above_hull_meV_per_atom": 35, "band_gap_eV": 2.47, "gap_is_direct": false, "least_direct_gap_eV": 2.78, "density_g_per_cm3": 7.31, "volume_Å3_per_atom": 29.98, "magnetic_order": "none", "formation_energy_with_spin_orbit_eV_per_atom": -0.905, "band_gap_with_spin_orbit_eV": 2.39, "least_direct_gap_with_spin_orbit_eV": 2.7, "dimensions_of_bonding": 3, "is_polar": false, "nearest_neighbours_Å": {"O–H": 0.97, "Fr–O": 2.9, "Fr–Au": 3.63}, "neighbours": {"Fr1": "2 O at 3.11 Å (96° apart) and 4 Au (1 at 3.63 and 3 at 3.67 Å)", "Fr2": "3 O (1 at 2.90 and 2 at 3.12 Å) and 3 Au (2 at 3.68 and 1 at 3.73 Å)", "Au": "7 Fr at 3.63 to 3.73 Å", "O": "1 H at 0.97 Å and 5 Fr (1 at 2.90, 2 at 3.11 and 2 at 3.12 Å)", "H": "1 O at 0.97 Å"}, "lowest_mixture_of_other_formulas": [{"formula": "FrOH", "space_group": "Cmc2_1", "share_of_atoms": 0.6, "formation_energy_eV_per_atom": -1.407, "structure_is_by_analogy": true}, {"formula": "FrAu", "space_group": "Cmcm", "share_of_atoms": 0.4, "formation_energy_eV_per_atom": -0.277, "structure_is_by_analogy": true}], "energy_above_that_mixture_meV_per_atom": 35}, "notes_on_the_results": {"notes": ["DFT reaches this structure both by itself and after a learned potential has taken the relaxation's first steps. No distortion of lower symmetry was looked for, except any that an order of spins or orbitals brings, so the crystal may be unstable against one.", "The formation energy is relative to bcc Fr (a calculated form, as the solid has never been made), fcc Au, O₂ molecules and H₂ molecules.", "The relaxed crystal is itself among the listed phases, one built by analogy with a form of Cs₂AuOH.", "No moments survive from a start with parallel spins.", "The band gap is indirect, from the zone-boundary point k = (0.5, 0.5, −0.5) to a point near k = (0.48, 0, −0.26). The least direct gap lies at a point near k = (0.5, 0.42, 0). Here k is in the reciprocal axes of the conventional cell."]}, "run_times": {"relaxation_and_ground_state": ["The learned potential PET-MAD, first guess at the structure, which DFT may not use (10 atoms): 11 s on 4 vCPUs (Intel Xeon).", "Our DFT code, r²SCAN+rVV10 single point, 3 runs (10 atoms): from 51 s (24 k-points) to 2.1 min (36 k-points, spin-polarised) on 4 vCPUs (Intel Xeon), summing to 4.7 min.", "Our DFT code, r²SCAN+rVV10 single point (10 atoms, 140 k-points): 27 s on 16 vCPUs (Intel Xeon).", "Our DFT code, r²SCAN+rVV10 relaxation (10 atoms, 36 k-points, 8 steps): 37 s on 16 vCPUs (AMD EPYC).", "Our DFT code, r²SCAN+rVV10 relaxation (10 atoms, 24 k-points, 6 steps): 2.5 min on 4 vCPUs (Intel Xeon).", "Our DFT code, r²SCAN+rVV10 single point with band energies, 2 runs (10 atoms, 36 k-points): 17 s (bands at 52 k-points) and 35 s (bands at 93 k-points) on 16 vCPUs (Intel Xeon).", "Our DFT code, r²SCAN+rVV10 single point with band energies (10 atoms, 36 k-points, bands at 35 k-points): 60 s on 4 vCPUs (Intel Xeon).", "Our DFT code, r²SCAN+rVV10+SOC single point with band energies (10 atoms, 24 k-points, bands at 16 k-points): 47 s on 16 vCPUs (Intel Xeon).", "Together these used 77 vCPU-minutes."]}}